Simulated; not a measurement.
{"reaction": "Ru(cyclo[CHCHCHCHN])(EtCp) + SiH(NH2)3 → RuH(cyclo[CHCHCHCHN]) + Si(NH2)3(cyclo[C(CH2CH3)CHCHCHCH])", "site": "SiH(NH2)3 stands for a hydride on nitride. The surface is silicon nitride.", "what": "Exchange. It breaks Ru–C and Si–H, and makes Ru–H and Si–C.", "abbreviations": {"EtCp": "ethylcyclopentadienyl, C7H9"}, "about": "In area-selective deposition, unwanted growth often starts at a few sites or flaws of the surface that should stay bare. This is one first reaction at such a site, of a precursor, a fragment of one, an inhibitor, a co-reactant or a by-product. The second reactant is a small molecule that stands for one site of a surface, and its other groups only cap the bonds that would go on into the solid. It's free in the gas, so it lacks the solid's stiffness, crowding and neighbouring sites, and a cap that bends round and binds can set a value or a trend. Each molecule is taken as a monomer, though some dimerise, as many of Al's do. The entropies and rates are those of two free molecules, so they don't give a chance of sticking to a surface. The reaction was listed by rule, so the same pair may react faster in another way, and its molecules may never have been made. A complex may be held by a cap, and needn't be the lowest. Formulas show which atoms were joined at the start, and no multiple bonds.", "method": {"program": "PySCF 2.15.1, in Gaussian basis sets with density fitting. Elements beyond Kr have scalar-relativistic core potentials, and lighter ones no relativity.", "search": "The learned potential OrbMol-v2 searched each molecule's shapes, conformers and spins. It sought the path from random guesses with the bonds half made, and by drawing the free molecules together, and followed each saddle down on both sides. Isomers of one complex are taken to interconvert freely.", "structures": "The lowest few forms of each molecule and the lowest path's saddles were relaxed in ωB97X-D3(BJ), in def2-TZVP with def2-SVP on C and H. So were that path's intermediates, and the reactants' complex and the deepest one where the potential binds them by over 34 kJ/mol, in one whole spin. That functional also gave the harmonic vibrations (by finite differences), the dipoles, the Mayer bond orders and the Hirshfeld charges, whose free atoms are spherical, spin-restricted Hartree–Fock ones.", "energies": "Single points on those structures in def2-TZVPD, with no counterpoise correction. ωB97M-V is the main method, and each molecule has the spin that is lowest in it. Open shells are unrestricted, and so is a singlet saddle, pair's complex or molecule with a partly filled d shell, where ωB97X-D3(BJ) finds that lower. Those states were tested for stability only in that functional, from which the others start. The d⁰ molecules of Cr, Ru and Os were tested too, unless a doubt says otherwise, but are taken as open shells only where all four functionals prefer that by 8 kJ/mol or more, since exact exchange favours it. Other singlet molecules are restricted and untested. r²SCAN has no exact exchange, and usually puts barriers too low. Spin–orbit coupling is left out, but for the levels of free O, OH and halogen atoms, which are from separate first-order PBE0 runs in our DFT code.", "thermal_terms": "Ideal gases at 1 bar, of rigid rotors with unscaled harmonic vibrations, each in one conformer. The entropy of modes under about 100 cm⁻¹ is damped by Grimme's formula. All the methods share these terms.", "rates": "Transition-state theory from the free reactants over each saddle, with Eckart's tunnelling. That is in series with their meeting, as hard spheres 5 Å across, and with the products' parting, by detailed balance with such a meeting (or for a single product, with its falling apart at kT/h). They're forward rates, in the limit of high pressure, with any complex in a steady state. An error of 10 kJ/mol changes one eightfold at 300 °C. The shared entropies' error can be tenfold too, and isn't in the spread."}, "known_errors": ["Against measurements on small molecules, ωB97M-V missed three of our five marks. Its reaction enthalpies are off by 7 kJ/mol on average (8%) in 27 cases with no transition metal, which passed, and by 20 (24%) in 14 with one, which missed. Its 16 rates of abstraction are off threefold on average, which passed. Its 12 other rates are off twentyfold, and their changes between like cases by 106%, which missed. The worst are its only two of transition metals: Ti(NMe2)4 with NH3 is ten million times too slow, for no known reason, and Fe(CO)4 with H2, which changes spin, 20,000 times too fast. Its 20 activation energies are off by 7 kJ/mol (42%), which missed. In that order CCSD(T), which lacks that Ti case, is off by 6%, 16%, elevenfold, eightfold and 21%. Four more cases have no calculated rate. Nearly all the rates are of silanes and germanes, and none is of Mo, W, Ru, Rh or Ir, nor of an exchange between centres, a silylation, an addition to an oxo or a transfer of O.", "In 47 random cases with a rate, most of them small, a separate search from other random starts gave one over ten times higher in 1 (2%), by 300,000 times, and over ten times lower in 2.", "DFT refines only the potential's lowest saddle for a stage, unless that fails. ", "No site's model was checked against a measurement on a surface. So a small difference between two sites may be chance."], "molecules": {"Ru(cyclo[CHCHCHCHN])(EtCp)": {"spin": "singlet", "reacting_bonds": ["Ru–C 2.16 Å, order 0.53; summed over that group's 5 donor atoms, 2.51"], "charges_e": ["Ru +0.31"], "dipole_D": 1.69, "symmetry_number": 1}, "SiH(NH2)3": {"spin": "singlet", "reacting_bonds": ["Si–H 1.49 Å, order 0.95"], "charges_e": ["Si +0.42"], "dipole_D": 1.11, "symmetry_number": 1}, "RuH(cyclo[CHCHCHCHN])": {"spin": "singlet", "reacting_bonds": ["Ru–H 1.63 Å, order 0.92"], "charges_e": ["Ru +0.33"], "dipole_D": 0.39, "symmetry_number": 1}, "Si(NH2)3(cyclo[C(CH2CH3)CHCHCHCH])": {"spin": "singlet", "reacting_bonds": ["Si–C 1.92 Å, order 0.85"], "charges_e": ["Si +0.45"], "dipole_D": 1.06, "symmetry_number": 1}}, "reaction_enthalpy_at_298_K_kJ_mol": {"ωB97M-V": 345.4, "PW6B95-D3(BJ)": 357.2, "PBE0-D3(BJ)": 346.7, "r²SCAN-D4": 344.1, "range": "13.1 kJ/mol, 4% of their mean size", "signs": "agree"}, "of_which_zero_point_kJ_mol": -9.3, "reaction_entropy_at_298_K_J_mol_K": 25.5, "ωB97M-V_reaction_free_energy_at_1_bar_kJ_mol": {"100 °C": 335.9, "200 °C": 333.3, "300 °C": 330.6, "400 °C": 327.8}, "paths": [{"whole_spin": "singlet", "tries": 124, "path": "The lowest found. A lower one may exist.", "stages": [{"saddle_between": "the reactants' complex and the products' complex, by descents on the potential, whose saddle is like this one", "imaginary_mode_cm-1": "228i", "enthalpy_over_the_free_reactants_at_298_K_kJ_mol": {"ωB97M-V": 210.9, "PW6B95-D3(BJ)": 204.3, "PBE0-D3(BJ)": 195.5, "r²SCAN-D4": 190.0, "range": "20.9 kJ/mol, 10% of their mean size", "signs": "agree"}, "of_which_zero_point_kJ_mol": 6.7, "entropy_at_298_K_J_mol_K": -212.6, "parting": ["Ru–C 2.29 Å, order 0.46; summed over that group's 5 donor atoms, 0.73", "Si–H 1.70 Å, order 0.45"], "forming": ["Ru–H 1.67 Å, order 0.49", "Si–C 2.33 Å, order 0.52"], "other_bonds_between_the_two": ["Ru–Si 2.51 Å, order 0.38", "Ru–N 2.15 Å, order 0.43"], "charge_on_the_first_reactants_atoms_e": -0.04, "structure_Å": "Ru 0.00 0.00 0.00; C -3.20 1.01 -2.53; H -2.65 1.80 -2.00; H -4.03 1.48 -3.08; H -3.65 0.35 -1.76; C -2.29 0.23 -3.47; H -2.86 -0.58 -3.94; H -1.98 0.89 -4.30; C -1.03 -0.34 -2.83; C -0.26 -1.41 -3.41; H -0.68 -2.25 -3.96; C 1.09 -1.24 -3.10; H 1.89 -1.94 -3.35; C 1.23 -0.03 -2.38; H 2.18 0.39 -2.03; C -0.04 0.56 -2.22; H -0.22 1.63 -2.08; C -0.11 0.56 2.09; H -0.88 0.29 2.80; C -0.01 1.75 1.29; H -0.72 2.58 1.24; C 1.23 1.65 0.60; H 1.66 2.36 -0.10; N 1.93 0.50 0.94; C 1.09 -0.16 1.82; H 1.40 -1.12 2.25; N -2.80 -1.73 0.43; H -3.38 -2.54 0.57; H -2.66 -1.19 1.27; Si -1.77 -1.50 -0.95; H -1.63 0.08 -0.35; N -0.17 -2.08 -0.52; H 0.48 -2.33 -1.26; H -0.12 -2.72 0.26; N -2.73 -2.46 -2.01; H -2.59 -2.52 -3.00; H -3.68 -2.68 -1.75"}], "lowest_complexes_found": [{"what": "the products' complex", "enthalpy_over_the_free_reactants_at_298_K_kJ_mol": {"ωB97M-V": 94.2, "PW6B95-D3(BJ)": 101.8, "PBE0-D3(BJ)": 85.3, "r²SCAN-D4": 76.9, "range": "24.9 kJ/mol, 28% of their mean size", "signs": "agree"}, "entropy_at_298_K_J_mol_K": -195.3, "parting": ["Ru–C 2.11 Å, order 0.56; summed over that group's 5 donor atoms, 2.48", "Si–H 2.49 Å, order 0.00"], "forming": ["Ru–H 1.56 Å, order 0.79", "Si–C 1.90 Å, order 0.91"], "charge_on_the_first_reactants_atoms_e": 0.0}]}], "rates": {"°C": [100, 200, 300, 400], "log10_rate_constant_cm3_per_molecule_and_s": {"ωB97M-V": [-56.6, -46.4, -39.7, -34.9], "PW6B95-D3(BJ)": [-58.3, -47.7, -40.7, -35.8], "PBE0-D3(BJ)": [-56.8, -46.5, -39.8, -35.0], "r²SCAN-D4": [-56.5, -46.2, -39.5, -34.8], "range": [1.8, 1.5, 1.2, 1.0]}, "ωB97M-V_log10_chance_per_collision": [-47.1, -36.9, -30.2, -25.5], "ωB97M-V_limited_at_300_°C_by": "the products' parting, so this is only a ceiling, and the need to line up can make the real rate far lower", "ωB97M-V_tunnelling_factor_at_the_highest_saddle": [1.0, 1.0, 1.0, 1.0]}, "doubts": ["Some of these results are doubtful; see the notes after them."], "notes_on_the_results": {"doubts": ["The highest saddle is also held by another of the model's groups (Ru–N 2.15 Å, order 0.43). Unless that is a neighbouring group of the site itself, a surface may not offer it, so the saddle may lie too low."]}, "run_times": ["search over shapes, conformers and spins, with the learned potential OrbMol-v2, 2 runs (26 atoms): 158 to 200 s each on 16 vCPUs (AMD EPYC).", "ωB97X-D3(BJ) relaxations and vibrations, and single points in four functionals, in PySCF, 3 runs (11 to 26 atoms): 147 to 8,035 s each on 8 vCPUs (AMD EPYC).", "search over shapes, conformers and spins, with the learned potential OrbMol-v2, 2 runs (11 atoms): 30 to 61 s each on 4 vCPUs (AMD EPYC).", "ωB97X-D3(BJ) relaxations and vibrations, and single points in four functionals, in PySCF (26 atoms): 1,603 s on 16 vCPUs (AMD EPYC).", "search for a reaction's path, with the learned potential OrbMol-v2 (37 atoms): 4,080 s on 16 vCPUs (AMD EPYC).", "ωB97X-D3(BJ) saddle search and vibrations, and single points in four functionals, in PySCF (37 atoms): 8,386 s on 32 vCPUs (AMD EPYC).", "ωB97X-D3(BJ) relaxation of a complex, its vibrations, and single points in four functionals, in PySCF (37 atoms): 6,512 s on 32 vCPUs (Intel Xeon)."]}